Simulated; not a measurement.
{"reaction": "Rh(CH2CHCHCH2)Cp + SiH4 → Rh(CH2CHCHCH2)(SiH3) + CpH", "what": "Silylation in the gas: the SiH3 of SiH4 takes the place of Cp on Rh, and that leaves with its H.", "abbreviations": {"CpH": "cyclopentadiene, C5H6", "Cp": "cyclopentadienyl, C5H5", "CH2CHCHCH2": "butadiene"}, "about": "One reaction of two uncharged molecules in the gas. The first is a precursor for atomic layer or chemical vapour deposition, a fragment of one or the product of its earlier exchanges, and the other a co-reactant, etchant, by-product or radical that it may meet. Such reactions run where doses overlap, and are only analogues of those on a surface. The reaction was listed by rule, so the same pair may react faster in another way, and its molecules may never have been made. Each is taken as a monomer, though some, such as BH3 and many of Al's, dimerise. Formulas show which atoms are joined, and no multiple bonds.", "method": {"program": "PySCF 2.15.1, in Gaussian basis sets with density fitting. Elements beyond Kr have scalar-relativistic core potentials, and lighter ones no relativity.", "search": "The learned potential OrbMol-v2 searched each molecule's shapes, conformers and spins. It sought the path from random guesses with the bonds half made, and by drawing the free molecules together, and followed each saddle down on both sides. Isomers of one complex are taken to interconvert freely.", "structures": "The lowest few forms of each molecule and the lowest path's saddles were relaxed in ωB97X-D3(BJ), in def2-TZVP with def2-SVP on C and H. So were that path's intermediates, and the reactants' complex and the deepest one where the potential binds them by over 34 kJ/mol, in one whole spin. That functional also gave the harmonic vibrations (by finite differences), the dipoles, the Mayer bond orders and the Hirshfeld charges, whose free atoms are spherical, spin-restricted Hartree–Fock ones.", "energies": "Single points on those structures in def2-TZVPD, with no counterpoise correction. ωB97M-V is the main method, and each molecule has the spin that is lowest in it. Open shells are unrestricted, and so is a singlet saddle, pair's complex or molecule with a partly filled d shell, where ωB97X-D3(BJ) finds that lower. Those states were tested for stability only in that functional, from which the others start. The d⁰ molecules of Cr, Ru and Os were tested too, unless a doubt says otherwise, but are taken as open shells only where all four functionals prefer that by 8 kJ/mol or more, since exact exchange favours it. Other singlet molecules are restricted and untested. r²SCAN has no exact exchange, and usually puts barriers too low. Spin–orbit coupling is left out, but for the levels of free O, OH and halogen atoms, which are from separate first-order PBE0 runs in our DFT code.", "CCSD(T)": "On restricted Hartree–Fock orbitals with a frozen core, in def2-TZVPP, plus MP2's change on going to def2-QZVPP. It isn't extrapolated to a complete basis. Transition metals' outer s and p shells, and the d shells of Ga to Br and In to I, are correlated in these valence bases with no counterpoise correction, which overbinds their saddles and complexes (by up to 26 kJ/mol, or 39%, in a few tests in MP2).", "thermal_terms": "Ideal gases at 1 bar, of rigid rotors with unscaled harmonic vibrations, each in one conformer. The entropy of modes under about 100 cm⁻¹ is damped by Grimme's formula. All the methods share these terms.", "rates": "Transition-state theory from the free reactants over each saddle, with Eckart's tunnelling. That is in series with their meeting, as hard spheres 5 Å across, and with the products' parting, by detailed balance with such a meeting (or for a single product, with its falling apart at kT/h). They're forward rates, in the limit of high pressure, with any complex in a steady state. An error of 10 kJ/mol changes one eightfold at 300 °C. The shared entropies' error can be tenfold too, and isn't in the spread."}, "known_errors": ["Against measurements on small molecules, ωB97M-V missed three of our five marks. Its reaction enthalpies are off by 7 kJ/mol on average (8%) in 27 cases with no transition metal, which passed, and by 20 (24%) in 14 with one, which missed. Its 16 rates of abstraction are off threefold on average, which passed. Its 12 other rates are off twentyfold, and their changes between like cases by 106%, which missed. The worst are its only two of transition metals: Ti(NMe2)4 with NH3 is ten million times too slow, for no known reason, and Fe(CO)4 with H2, which changes spin, 20,000 times too fast. Its 20 activation energies are off by 7 kJ/mol (42%), which missed. In that order CCSD(T), which lacks that Ti case, is off by 6%, 16%, elevenfold, eightfold and 21%. Four more cases have no calculated rate. Nearly all the rates are of silanes and germanes, and none is of Mo, W, Ru, Rh or Ir, nor of an exchange between centres, a silylation, an addition to an oxo or a transfer of O.", "In 47 random cases with a rate, most of them small, a separate search from other random starts gave one over ten times higher in 1 (2%), by 300,000 times, and over ten times lower in 2.", "DFT refines only the potential's lowest saddle for a stage, unless that fails. "], "molecules": {"Rh(CH2CHCHCH2)Cp": {"spin": "singlet", "reacting_bonds": ["Rh–C 2.20 Å, order 0.41; summed over that group's 5 donor atoms, 1.89"], "charges_e": ["Rh +0.34"], "dipole_D": 0.78, "symmetry_number": 1}, "SiH4": {"spin": "singlet", "reacting_bonds": ["H–Si 1.48 Å, order 0.96"], "dipole_D": 0.0, "symmetry_number": 12}, "Rh(CH2CHCHCH2)(SiH3)": {"search": "This form is from a further search, which started from a like molecule's form. It's 7 kJ/mol under the first search's in ωB97M-V, from which the path was sought.", "spin": "singlet", "reacting_bonds": ["Rh–Si 2.19 Å, order 1.09"], "charges_e": ["Rh +0.14"], "dipole_D": 1.39, "symmetry_number": 1}, "CpH": {"spin": "singlet", "reacting_bonds": ["H–C 1.11 Å, order 0.92"], "dipole_D": 0.49, "symmetry_number": 2}}, "reaction_enthalpy_at_298_K_kJ_mol": {"ωB97M-V": 178.3, "PW6B95-D3(BJ)": 178.7, "PBE0-D3(BJ)": 171.2, "r²SCAN-D4": 172.5, "CCSD(T)": 189.0, "range": "17.8 kJ/mol, 10% of their mean size", "signs": "agree"}, "of_which_zero_point_kJ_mol": -0.3, "reaction_entropy_at_298_K_J_mol_K": 49.1, "ωB97M-V_reaction_free_energy_at_1_bar_kJ_mol": {"100 °C": 159.8, "200 °C": 154.7, "300 °C": 149.4, "400 °C": 144.2}, "paths": [{"whole_spin": "singlet", "tries": 216, "path": "The lowest that one search found. A lower one may exist.", "another_search": "Those tries were in two searches, of which the other gave a path that DFT didn't confirm whole.", "stages": [{"saddle_between": "the reactants' complex and the products' complex, by descents on the potential, whose saddle is like this one", "imaginary_mode_cm-1": "887i", "enthalpy_over_the_free_reactants_at_298_K_kJ_mol": {"ωB97M-V": 129.6, "PW6B95-D3(BJ)": 124.2, "PBE0-D3(BJ)": 106.6, "r²SCAN-D4": 97.2, "range": "32.4 kJ/mol, 28% of their mean size", "signs": "agree"}, "of_which_zero_point_kJ_mol": -1.5, "entropy_at_298_K_J_mol_K": -137.6, "parting": ["Rh–C 2.13 Å, order 0.53; summed over that group's 5 donor atoms, 1.04", "H–Si 2.26 Å, order 0.14"], "forming": ["Rh–Si 2.32 Å, order 0.84", "H–C 1.58 Å, order 0.35"], "other_bonds_between_the_two": ["Rh–H 1.65 Å, order 0.47"], "charge_on_the_first_reactants_atoms_e": 0.13, "structure_Å": "Rh 0.00 0.00 0.00; C -1.31 0.83 -1.41; H -2.37 0.93 -1.15; H -1.13 0.33 -2.36; C -0.42 1.83 -0.93; H -0.76 2.69 -0.34; C 1.00 1.65 -1.14; H 1.68 2.31 -0.61; C 1.50 0.52 -1.77; H 0.92 -0.04 -2.51; H 2.57 0.32 -1.74; C -0.03 -2.46 0.74; H -0.34 -3.17 -0.03; C 1.19 -1.65 0.65; H 1.96 -1.78 -0.10; C 1.34 -1.03 1.92; H 2.17 -0.38 2.21; C 0.40 -1.62 2.82; H 0.29 -1.36 3.87; C -0.39 -2.54 2.14; H -1.25 -3.08 2.54; Si -1.43 0.65 1.71; H -2.19 -0.40 2.44; H -0.98 -1.22 0.52; H -0.72 1.48 2.72; H -2.48 1.55 1.14"}], "lowest_complexes_found": [{"what": "an intermediate that of the reacting bonds has only the old Rh–C and the new Rh–Si, off the path that was found", "enthalpy_over_the_free_reactants_at_298_K_kJ_mol": {"ωB97M-V": -25.8, "PW6B95-D3(BJ)": -15.6, "PBE0-D3(BJ)": -29.8, "r²SCAN-D4": -34.6, "range": "19.0 kJ/mol, 72% of their mean size", "signs": "agree"}, "entropy_at_298_K_J_mol_K": -132.6, "parting": ["Rh–C 2.18 Å, order 0.46; summed over that group's 5 donor atoms, 1.88", "H–Si 2.16 Å, order 0.20"], "forming": ["Rh–Si 2.30 Å, order 0.83", "H–C 2.83 Å, order 0.02"], "other_bonds_between_the_two": ["Rh–H 1.55 Å, order 0.72"], "charge_on_the_first_reactants_atoms_e": 0.2}, {"what": "the products' complex", "enthalpy_over_the_free_reactants_at_298_K_kJ_mol": {"ωB97M-V": 4.1, "PW6B95-D3(BJ)": 8.3, "PBE0-D3(BJ)": -9.6, "r²SCAN-D4": -6.6, "range": "17.9 kJ/mol, of values near zero", "signs": "differ"}, "entropy_at_298_K_J_mol_K": -163.9, "parting": ["Rh–C 2.14 Å, order 0.48; summed over that group's 5 donor atoms, 2.18", "H–Si 2.62 Å, order 0.00"], "forming": ["Rh–Si 2.35 Å, order 0.77", "H–C 1.10 Å, order 0.95"], "charge_on_the_first_reactants_atoms_e": 0.15}]}], "rates": {"caution": "Some of these results are doubtful; see the notes after them.", "°C": [100, 200, 300, 400], "log10_rate_constant_cm3_per_molecule_and_s": {"ωB97M-V": [-32.1, -27.8, -25.1, -23.2], "PW6B95-D3(BJ)": [-32.0, -27.3, -24.6, -22.8], "PBE0-D3(BJ)": [-30.9, -25.9, -23.1, -21.4], "r²SCAN-D4": [-31.1, -25.9, -22.7, -20.8], "range": [1.2, 1.9, 2.4, 2.4]}, "ωB97M-V_log10_chance_per_collision": [-22.7, -18.4, -15.8, -13.9], "ωB97M-V_limited_at_300_°C_by": "a saddle", "ωB97M-V_tunnelling_factor_at_the_highest_saddle": [1.0, 1.0, 1.0, 1.0], "notes_on_the_results": {"caution": ["The other search's path has no rate, and may lie lower, so the real rate may be far higher than the one given."]}}, "doubts": ["Some of these results are doubtful; see the notes after them."], "notes_on_the_results": {"doubts": ["On the potential the singlet saddle's descent towards the reactants stops in a strained form, about 95 kJ/mol over them. The way between the two wasn't sought, so the barrier may be higher.", "Only one of the two searches found the lowest saddle on the potential, which isn't the one here, and it found no other near it. So this pair's saddles are easily missed, and a far lower one may exist.", "The other search's path has no rate, and may lie lower, so the real rate may be far higher than the one given.", "In the product an atom bridges the metal and a Si (Si–H 1.69 Å, order 0.58), which its formula doesn't show."]}, "run_times": ["search over shapes, conformers and spins, with the learned potential OrbMol-v2, 4 runs (5 to 21 atoms): 13 to 123 s each on 4 vCPUs (AMD EPYC, Intel Xeon).", "ωB97X-D3(BJ) relaxations and vibrations, and single points in four functionals, in PySCF (21 atoms): 1,569 s on 8 vCPUs (AMD EPYC).", "ωB97X-D3(BJ) relaxations and vibrations, and single points in four functionals, in PySCF, 2 runs (5 to 11 atoms): 24 to 154 s each on 4 vCPUs (AMD EPYC).", "ωB97X-D3(BJ) relaxations and vibrations, and single points in four functionals, in PySCF, 2 runs (15 atoms): 378 to 844 s each on 16 vCPUs (AMD EPYC, Intel Xeon).", "search for a reaction's path, with the learned potential OrbMol-v2, 2 runs (26 atoms): 1,963 to 1,981 s each on 16 vCPUs (AMD EPYC).", "ωB97X-D3(BJ) saddle search and vibrations, and single points in four functionals, in PySCF, 3 runs (26 atoms): 2,434 to 4,347 s each on 8 vCPUs (AMD EPYC).", "ωB97X-D3(BJ) relaxation of a complex, its vibrations, and single points in four functionals, in PySCF, 2 runs (26 atoms): 2,955 to 3,734 s each on 8 vCPUs (AMD EPYC).", "CCSD(T) in a triple-zeta basis, and MP2 in that and a quadruple-zeta one, in PySCF (21 atoms): 12,589 s on 32 vCPUs (AMD EPYC).", "CCSD(T) in a triple-zeta basis, and MP2 in that and a quadruple-zeta one, in PySCF (5 atoms): 38 s on 4 vCPUs (AMD EPYC).", "CCSD(T) in a triple-zeta basis, and MP2 in that and a quadruple-zeta one, in PySCF (15 atoms): 2,054 s on 16 vCPUs (Intel Xeon).", "CCSD(T) in a triple-zeta basis, and MP2 in that and a quadruple-zeta one, in PySCF (11 atoms): 295 s on 8 vCPUs (AMD EPYC)."]}